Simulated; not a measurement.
{"series": "Wet etching by HF₂⁻, with no further water molecules: Si–NHSiH₃, with NH₂ or OH on the centre", "what_changes": "the number of OH groups on the centre", "about": "These values are gathered from the members' own records, and the series may have further members that aren't given here. A pair of members is compared in the methods that have both. The methods disagree on it if two put it in opposite orders, each by more than any stated margin, and it's otherwise too close to tell if one is within that margin. Signs are counted likewise. A percentage is null where the mean size is within the margin. Agreement between methods doesn't show that they're right.", "quantities": [{"quantity": "the free-energy barrier at 25 °C, in kJ/mol, as the largest rise from the separate reactants, their complex or an intermediate", "methods_and_checks": ["Each cluster is a free molecule, whose name gives the bond that breaks after a dash, or as atoms 1 and 2 of its SMILES, and one step's rate isn't a film's etch rate. The functionals' values are def2-TZVPD single points by PySCF 2.15.1, in SMD water unless another continuum is named, on B3LYP-D4's structures, which a learned potential proposed, and with B3LYP-D4's vibrations. Any CCSD(T) is Psi4 1.11's DLPNO, with MP2's correction to the basis limit and ωB97M-V's solvation. The separate reactants are the cluster alone, and the etchant with its waters, each at 1 mol/L but for water, which is pure. Every method's barrier is along the path whose top is the lowest found by ωB97M-V, though it may start from a minimum beside that path, and every method's highest free energy is on that same path, which needn't be the lowest by the other methods. These calculations missed their check against measurements. ωB97M-V's barriers are 13 kJ/mol (17%) off on average for molecules in water, and order 49 of 53 clearly different pairs rightly, but its differences are about as far off as the measured ones are large. Against films' etch rates it's 27 kJ/mol (30%) off for Si, Ge and their compounds, and 44 (54%) too low for metals' oxides. It orders only 24 of 35 clear pairs of films rightly, and wrongly makes nitride faster than silica in dilute HF, and Ge slower than Si in H₂O₂.", "The continuum alone hydrates a small ion too weakly, so with few waters the separate reactants lie too high, by tens of kJ/mol where there are none, and the levels above them are too low. The barrier can still be much higher, with so little water to carry a proton or hydrate the group that leaves."]}, {"quantity": "the path's highest free energy above the separate reactants at 25 °C, in kJ/mol", "methods_and_checks": ["Each cluster is a free molecule, whose name gives the bond that breaks after a dash, or as atoms 1 and 2 of its SMILES, and one step's rate isn't a film's etch rate. The functionals' values are def2-TZVPD single points by PySCF 2.15.1, in SMD water unless another continuum is named, on B3LYP-D4's structures, which a learned potential proposed, and with B3LYP-D4's vibrations. Any CCSD(T) is Psi4 1.11's DLPNO, with MP2's correction to the basis limit and ωB97M-V's solvation. The separate reactants are the cluster alone, and the etchant with its waters, each at 1 mol/L but for water, which is pure. Every method's barrier is along the path whose top is the lowest found by ωB97M-V, though it may start from a minimum beside that path, and every method's highest free energy is on that same path, which needn't be the lowest by the other methods. These calculations missed their check against measurements. ωB97M-V's barriers are 13 kJ/mol (17%) off on average for molecules in water, and order 49 of 53 clearly different pairs rightly, but its differences are about as far off as the measured ones are large. Against films' etch rates it's 27 kJ/mol (30%) off for Si, Ge and their compounds, and 44 (54%) too low for metals' oxides. It orders only 24 of 35 clear pairs of films rightly, and wrongly makes nitride faster than silica in dilute HF, and Ge slower than Si in H₂O₂.", "The continuum alone hydrates a small ion too weakly, so with few waters the separate reactants lie too high, by tens of kJ/mol where there are none, and the levels above them are too low. The barrier can still be much higher, with so little water to carry a proton or hydrate the group that leaves."], "members": [{"member": "Si(NH₂)₂(OH)–NHSiH₃", "ωB97M-V": 58.8, "PBE0-D3(BJ)": 65.2, "r²SCAN-D4": 55.4, "LC-ωPBE-D3(BJ)": 67.9, "CCSD(T)": 64.8, "ωB97M-V in C-PCM": 63.4}, {"member": "Si(OH)₃–NHSiH₃", "ωB97M-V": 36.2, "PBE0-D3(BJ)": 41.0, "r²SCAN-D4": 28.9, "LC-ωPBE-D3(BJ)": 42.2, "CCSD(T)": 37.9, "ωB97M-V in C-PCM": 44.2}], "agreement": {"margin": 4.0, "all methods": {"on_each_member's_sign": {"agree": 2, "disagree": 0}, "on_each_pair's_order": {"agree": 1, "disagree": 0}}, "PBE0-D3(BJ) against ωB97M-V": {"on_each_member's_sign": {"agree": 2, "disagree": 0}, "on_each_pair's_order": {"agree": 1, "disagree": 0}, "mean_difference": 5.6, "mean_absolute_difference_as_percent_of_the_mean_size": 11.8, "mean_absolute_difference_in_changes_between_members_as_percent_of_their_mean_size": 7.1}, "r²SCAN-D4 against ωB97M-V": {"on_each_member's_sign": {"agree": 2, "disagree": 0}, "on_each_pair's_order": {"agree": 1, "disagree": 0}, "mean_difference": -5.35, "mean_absolute_difference_as_percent_of_the_mean_size": 11.3, "mean_absolute_difference_in_changes_between_members_as_percent_of_their_mean_size": 17.3}, "LC-ωPBE-D3(BJ) against ωB97M-V": {"on_each_member's_sign": {"agree": 2, "disagree": 0}, "on_each_pair's_order": {"agree": 1, "disagree": 0}, "mean_difference": 7.55, "mean_absolute_difference_as_percent_of_the_mean_size": 15.9, "mean_absolute_difference_in_changes_between_members_as_percent_of_their_mean_size": 13.7}, "CCSD(T) against ωB97M-V": {"on_each_member's_sign": {"agree": 2, "disagree": 0}, "on_each_pair's_order": {"agree": 1, "disagree": 0}, "mean_difference": 3.85, "mean_absolute_difference_as_percent_of_the_mean_size": 8.1, "mean_absolute_difference_in_changes_between_members_as_percent_of_their_mean_size": 19.0}, "ωB97M-V in C-PCM against ωB97M-V": {"on_each_member's_sign": {"agree": 2, "disagree": 0}, "on_each_pair's_order": {"agree": 1, "disagree": 0}, "mean_difference": 6.3, "mean_absolute_difference_as_percent_of_the_mean_size": 13.3, "mean_absolute_difference_in_changes_between_members_as_percent_of_their_mean_size": 15.0}}}]}